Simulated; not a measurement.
{"series": "Wet etching by H₃O⁺ (hydrolysis), with 3 further water molecules: Ge–OGeH₃, with GeH₃ or OH on the centre", "what_changes": "the number of OH groups on the centre", "about": "These values are gathered from the members' own records, and the series may have further members that aren't given here. A pair of members is compared in the methods that have both. The methods disagree on it if two put it in opposite orders, each by more than any stated margin, and it's otherwise too close to tell if one is within that margin. Signs are counted likewise. A percentage is null where the mean size is within the margin. Agreement between methods doesn't show that they're right.", "quantities": [{"quantity": "the free-energy barrier at 25 °C, in kJ/mol, as the largest rise from the separate reactants, their complex or an intermediate", "methods_and_checks": ["Each cluster is a free molecule, whose name gives the bond that breaks after a dash, or as atoms 1 and 2 of its SMILES, and one step's rate isn't a film's etch rate. The functionals' values are def2-TZVPD single points by PySCF 2.15.1, in SMD water unless another continuum is named, on B3LYP-D4's structures, which a learned potential proposed, and with B3LYP-D4's vibrations. Any CCSD(T) is Psi4 1.11's DLPNO, with MP2's correction to the basis limit and ωB97M-V's solvation. The separate reactants are the cluster alone, and the etchant with its waters, each at 1 mol/L but for water, which is pure. Every method's barrier is along the path whose top is the lowest found by ωB97M-V, though it may start from a minimum beside that path, and every method's highest free energy is on that same path, which needn't be the lowest by the other methods. These calculations missed their check against measurements. ωB97M-V's barriers are 13 kJ/mol (17%) off on average for molecules in water, and order 49 of 53 clearly different pairs rightly, but its differences are about as far off as the measured ones are large. Against films' etch rates it's 27 kJ/mol (30%) off for Si, Ge and their compounds, and 44 (54%) too low for metals' oxides. It orders only 24 of 35 clear pairs of films rightly, and wrongly makes nitride faster than silica in dilute HF, and Ge slower than Si in H₂O₂.", "Water's own path also runs in such a bath, so a barrier above water's doesn't mean that this etchant slows the step.", {"for": ["Ge(GeH₃)(OH)₂–OGeH₃", "Ge(OH)₃–OGeH₃"], "about": "H₃O⁺ has to stay beside the bond, and one of its own few waters attacks, so its barrier is probably higher than in a bath. "}], "members": [{"member": "Ge(GeH₃)₃–OGeH₃", "note": "Associative. Its record lists a doubt.", "ωB97M-V": 29.4, "PBE0-D3(BJ)": 38.3, "r²SCAN-D4": 43.1, "LC-ωPBE-D3(BJ)": 33.1, "ωB97M-V in C-PCM": 50.2}, {"member": "Ge(GeH₃)₂(OH)–OGeH₃", "note": "Associative.", "ωB97M-V": 30.9, "PBE0-D3(BJ)": 34.0, "r²SCAN-D4": 35.6, "LC-ωPBE-D3(BJ)": 36.3, "ωB97M-V in C-PCM": 45.7}, {"member": "Ge(GeH₃)(OH)₂–OGeH₃", "note": "Associative.", "PBE0-D3(BJ)": 43.6, "r²SCAN-D4": 38.8, "LC-ωPBE-D3(BJ)": 46.8, "ωB97M-V in C-PCM": 43.8}, {"member": "Ge(OH)₃–OGeH₃", "note": "Associative.", "PBE0-D3(BJ)": 52.5, "r²SCAN-D4": 45.3, "LC-ωPBE-D3(BJ)": 58.0}]}, {"quantity": "the path's highest free energy above the separate reactants at 25 °C, in kJ/mol", "methods_and_checks": ["Each cluster is a free molecule, whose name gives the bond that breaks after a dash, or as atoms 1 and 2 of its SMILES, and one step's rate isn't a film's etch rate. The functionals' values are def2-TZVPD single points by PySCF 2.15.1, in SMD water unless another continuum is named, on B3LYP-D4's structures, which a learned potential proposed, and with B3LYP-D4's vibrations. Any CCSD(T) is Psi4 1.11's DLPNO, with MP2's correction to the basis limit and ωB97M-V's solvation. The separate reactants are the cluster alone, and the etchant with its waters, each at 1 mol/L but for water, which is pure. Every method's barrier is along the path whose top is the lowest found by ωB97M-V, though it may start from a minimum beside that path, and every method's highest free energy is on that same path, which needn't be the lowest by the other methods. These calculations missed their check against measurements. ωB97M-V's barriers are 13 kJ/mol (17%) off on average for molecules in water, and order 49 of 53 clearly different pairs rightly, but its differences are about as far off as the measured ones are large. Against films' etch rates it's 27 kJ/mol (30%) off for Si, Ge and their compounds, and 44 (54%) too low for metals' oxides. It orders only 24 of 35 clear pairs of films rightly, and wrongly makes nitride faster than silica in dilute HF, and Ge slower than Si in H₂O₂.", "Water's own path also runs in such a bath, so a barrier above water's doesn't mean that this etchant slows the step.", {"for": ["Ge(GeH₃)(OH)₂–OGeH₃", "Ge(OH)₃–OGeH₃"], "about": "H₃O⁺ has to stay beside the bond, and one of its own few waters attacks, so its barrier is probably higher than in a bath. "}], "members": [{"member": "Ge(GeH₃)₃–OGeH₃", "ωB97M-V": 29.4, "PBE0-D3(BJ)": 38.3, "r²SCAN-D4": 43.1, "LC-ωPBE-D3(BJ)": 33.1, "ωB97M-V in C-PCM": 50.2}, {"member": "Ge(GeH₃)₂(OH)–OGeH₃", "ωB97M-V": 30.9, "PBE0-D3(BJ)": 34.0, "r²SCAN-D4": 35.6, "LC-ωPBE-D3(BJ)": 36.3, "ωB97M-V in C-PCM": 45.7}, {"member": "Ge(GeH₃)(OH)₂–OGeH₃", "PBE0-D3(BJ)": 43.6, "r²SCAN-D4": 38.8, "LC-ωPBE-D3(BJ)": 46.8, "ωB97M-V in C-PCM": 43.8}, {"member": "Ge(OH)₃–OGeH₃", "PBE0-D3(BJ)": 52.5, "r²SCAN-D4": 45.3, "LC-ωPBE-D3(BJ)": 58.0}]}]}